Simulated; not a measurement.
{"material": "C2/c Cu₆Sn₅(100) on Fm-3m Li₂Se(110)", "family": "metals on semiconductors and insulators", "design": {"substrate": "Li2Se", "film": "Cu6Sn5", "fit": 1}, "method": "One abrupt interface between two stoichiometric slabs in vacuum, at 0 K, with the film strained to the substrate. Each crystal was relaxed beforehand in r²SCAN+rVV10 in VASP. The learned potential PET-MAD ranked its faces and endings, and with D3 chose the arrangement, and but for a ferromagnet set the film's thinning and inner displacements and each slab's far face, which DFT holds as they are. r²SCAN+rVV10 in our DFT code (PAW, 480 eV, dipole correction) relaxed up to 6 Å on each side of the interface, and the same atoms of each slab alone, for up to three pairs of endings. The values are those of the pair with the highest work of separation less what its two cuts cost in the potential. Band edges are those of the unstrained bulk crystals in HSE06, plus any spin–orbit shift from r²SCAN in VASP, lined up by the atoms' potentials in each slab's middle, and followed to the interface along any field there.", "check_against_measurements": {"summary": "The barriers were compared with published measurements on 249 pairs, whatever face was measured and with a pair's two barriers related by its measured gap, and were 0.45 eV off for electrons and 0.53 for holes (root mean square), with the largest misses on wide gaps. Their differences between two substrates under one metal beat predicting none, though for electrons only narrowly without the gaps of over 5 eV, but those between two metals on one substrate didn't: they were 0.44 eV off against 0.38, though 70% of those measured at 0.2 eV or more had the right sign. The works were compared with those of 62 pairs, mostly from liquid drops on ceramics or glass and then raised by 28% (the median by which the solid metals' calculated surface energies exceed their liquids' measured surface tensions), and were 0.76 J/m² too high on average, most of all on nitrides, SiC and diamond, and their differences were worse than predicting none (1.04 against 0.54 J/m²). The dipole is unchecked. Where two metals' barriers were calculated to differ by 0.65 eV or more, the measured difference was typically a third of that, so a ranking of metals is the calculation's, and may not hold in real contacts. The 25 electron barriers that were calculated at 0.6 eV or less, with 1.5 eV or more for holes, were 0.5 eV too low on average. About a fifth of the library was added after this comparison: most of its magnets, ordered alloys and semimetals, every crystal of over 24 atoms, and those with Pr, Nd or a noble gas. Eleven electron barriers with those metals, seven of them Cr's, were then 0.77 eV off, or 0.43 without Cr on BN, which was 2.2 eV too low. Three more were stopped unfinished.", "properties": {"electron barrier": {"bar": "missed, with an error in a change of substrate of 0.63 eV, against a bar of 0.40 and 1.31 for predicting no change", "least_change_taken_as_resolved": "0.65 eV"}, "hole barrier": {"bar": "missed, with an error in a change of substrate of 0.80 eV, against a bar of 0.40 and 1.71 for predicting no change", "least_change_taken_as_resolved": "0.8 eV"}}, "failed": {"a barrier's change between two metals on one substrate": "an error of 0.44 eV, against a bar of 0.40 and 0.38 for predicting no change", "work of separation": "an error in a change of 1.04 J/m², against a bar of 0.45 and 0.54 for predicting no change"}}, "known_limit": "Against measurements of liquid metals on crystals with a gap, this method's works of separation did worse than predicting no change. They are those of ideal, clean faces, and can be many times the measured ones, above all on diamond, SiC and nitrides. Where a line on other endings gives only their values, their warnings weren't printed. Such an ending may have a field, charge in its bands, next to no gap or rearranged atoms, as about half of those in a test of junctions did. Our DFT code often warns that a k-mesh, which is shifted off Γ, lacks the crystal's symmetry. For 107 bulk crystals with that warning, the HSE06 gaps were within 0.1 eV of VASP's. Its effect on the slabs is untested.", "warnings": ["Nothing tests whether the two crystals would react, or whether this interface could be grown. Other faces, endings or oxygen contents can give very different values."], "substrate": {"formula": "Li2Se", "space_group": "Fm-3m", "lattice_lengths_A": [5.954, 5.954, 5.954], "face": "(110)", "cells_in_the_ending": 1, "outer_planes_before_relaxing": "Li₂Se, Li₂Se at 2.1 Å", "hse06_gap_eV": 3.68, "spin_orbit_coupling_included": true, "bare_ionisation_energy_eV": 5.78, "bare_electron_affinity_eV": 2.1}, "film": {"formula": "Cu6Sn5", "space_group": "C2/c", "lattice_lengths_A": [10.944, 7.237, 9.824], "face": "(100)", "cells_in_the_ending": 1, "outer_planes_before_relaxing": "Cu₂Sn₂, Cu₂Sn₂ at 1.2 Å, Cu₄Sn₂ at 2.3 Å", "bare_work_function_eV": 4.59}, "fit": "1 cell of Cu₆Sn₅(100) on 3 of Li₂Se(110), with [010] along [1-1-2], in 75.2 Å² and 147 atoms; the film is strained by +5.0% and +0.8% in the plane and −2.2% along its normal", "values": {"electron_barrier_eV": 1.72, "hole_barrier_eV": 1.96, "work_of_separation_J_per_m2": 0.65, "shortest_distance_across_A": 2.43, "interface_dipole_eV": 0.77}, "standard_errors": {"work_of_separation_J_per_m2": 0.02, "electron_barrier_eV": 0.1, "hole_barrier_eV": 0.1, "interface_dipole_eV": 0.07, "shortest_distance_across_A": 0.01}, "definitions": {"electron_barrier_eV": "The substrate's conduction edge less the Fermi level.", "hole_barrier_eV": "The Fermi level less the substrate's valence edge.", "work_of_separation_J_per_m2": "The energy to part the interface into two relaxed slabs, with the film still strained.", "shortest_distance_across_A": "The shortest distance between an atom of the substrate and one of the film.", "interface_dipole_eV": "How far joining raises the film's levels against the substrate's, from where a common vacuum level puts them.", "standard_errors": "Rough allowances for tied endings, a field in a slab or charge in r²SCAN's bands. They aren't statistical, and leave out the method's own error."}, "search": ["the learned potential PET-MAD, with D3's dispersion, relaxed 30 placings of 3 pairs of endings, and has a work of separation of 0.83 J/m² for this one", "Li₂Se ends, before relaxing and in one cell of its face, in Li₂Se, Li₂Se at 2.1 Å", "Cu₆Sn₅ ends, before relaxing and in one cell of its face, in Cu₂Sn₂, Cu₂Sn₂ at 1.2 Å, Cu₄Sn₂ at 2.3 Å"], "other_endings": ["in the same DFT with Cu₆Sn₅ ending in Cu₂Sn₂, Cu₄Sn₂ at 1.2 Å, Cu₂Sn₂ at 2.3 Å, which ranks 0.03 J/m² behind: electron barrier 1.52 eV, hole barrier 2.16 eV, dipole +0.91 eV and work of separation 0.62 J/m²", "in the same DFT with Cu₆Sn₅ ending in Cu₂Sn₂, Cu₂Sn₂ at 1.1 Å, Cu₂Sn₂ at 2.2 Å, which ranks 0.05 J/m² behind: electron barrier 1.42 eV, hole barrier 2.25 eV, dipole +0.91 eV and work of separation 0.59 J/m²", "another pair of endings ties with the first, in this ranking or in the potential's alone, so its values could have come first"], "bonding": "shortest distance across 2.43 Å (Cu–Se, the film's atom first); contacts within 1.17 times their covalent radii and 0.7 Å of both atoms' shortest: Cu–Se 1.3 per nm² at 2.43 Å, Cu–Li 6.6 per nm² at 2.72–2.94 Å, Sn–Li 5.3 per nm² at 2.79–3.08 Å, Sn–Se 1.3 per nm² at 2.98 Å", "structure": {"cell_A": [[4.21, 5.954, 0.0], [-8.42, 5.954, 0.0], [0.0, 0.0, 48.0]], "symbols": "Li Li Se Li Li Se Li Li Se Li Li Se Li Li Se Li Li Se Li Li Se Li Li Se Li Li Se Li Li Se Li Li Se Li Li Se Li Li Se Li Li Se Li Li Se Li Li Se Li Li Se Li Li Se Li Li Se Li Li Se Li Li Se Li Li Se Li Li Se Li Li Se Li Li Se Li Li Se Li Li Se Sn Sn Cu Cu Sn Sn Cu Cu Cu Cu Cu Cu Sn Sn Cu Cu Sn Sn Cu Cu Sn Sn Sn Sn Cu Cu Sn Sn Cu Cu Cu Cu Cu Cu Sn Sn Cu Cu Sn Sn Cu Cu Sn Sn Sn Sn Cu Cu Sn Sn Cu Cu Cu Cu Cu Cu Sn Sn Cu Cu Sn Sn Cu Cu Sn Sn", "substrate_atoms": 81, "positions_from_the_learned_potential_A": [[-2.1, 7.28, 7.36], [-6.31, 4.63, 7.35], [-4.21, 5.95, 7.25], [-4.21, 10.44, 9.34], [-4.21, 7.42, 9.33], [-2.1, 8.93, 9.29], [-2.1, 7.44, 11.43], [-6.31, 4.47, 11.43], [-4.21, 5.95, 11.45], [-4.21, 10.42, 13.53], [-4.21, 7.44, 13.53], [-2.1, 8.93, 13.53], [-2.1, 7.44, 15.63], [-2.1, 10.42, 15.63], [-4.21, 5.95, 15.63], [-4.21, 10.42, 17.74], [-4.21, 7.44, 17.74], [-2.1, 8.93, 17.74], [-2.11, 7.43, 19.79], [-6.31, 4.49, 19.78], [-4.21, 5.95, 19.8], [-4.2, 10.4, 21.89], [-4.26, 7.46, 21.83], [-2.1, 8.94, 21.85], [-2.18, 7.32, 23.69], [-6.26, 4.51, 23.95], [-4.22, 5.93, 23.83], [-6.31, 7.28, 7.36], [2.11, 4.63, 7.35], [-8.42, 5.95, 7.25], [0.0, 4.49, 9.34], [-0.0, 1.46, 9.33], [-6.31, 8.93, 9.29], [-6.31, 7.44, 11.43], [2.11, 4.47, 11.43], [-8.42, 5.95, 11.45], [0.0, 4.47, 13.53], [-0.0, 1.49, 13.53], [2.1, 2.98, 13.53], [-6.32, 7.44, 15.63], [2.1, 4.47, 15.63], [0.0, 0.0, 15.63], [0.0, 4.47, 17.74], [-0.0, 1.49, 17.74], [2.1, 2.98, 17.74], [-6.33, 7.45, 19.81], [2.1, 4.47, 19.83], [-0.0, 0.01, 19.84], [-0.03, 4.44, 21.94], [0.02, 1.51, 21.94], [2.1, 2.99, 21.95], [-6.22, 7.47, 24.2], [2.18, 4.54, 23.94], [-8.37, 5.95, 23.97], [2.11, 7.28, 7.36], [-2.1, 4.63, 7.35], [0.0, 5.95, 7.25], [-4.21, 4.49, 9.34], [-0.0, 7.42, 9.33], [-2.1, 2.98, 9.29], [2.11, 7.44, 11.43], [-2.1, 4.47, 11.43], [0.0, 5.95, 11.45], [-4.21, 4.47, 13.53], [0.0, 7.44, 13.53], [-2.1, 2.98, 13.53], [-2.1, 1.49, 15.63], [-2.1, 4.47, 15.63], [-0.0, 5.95, 15.63], [-4.21, 4.47, 17.74], [0.0, 7.44, 17.74], [-2.1, 2.98, 17.74], [2.11, 7.44, 19.83], [-2.1, 4.46, 19.83], [-0.0, 5.95, 19.86], [-4.21, 4.45, 21.84], [0.02, 7.48, 21.9], [-2.11, 2.95, 22.0], [-2.03, 1.51, 24.24], [-2.19, 4.46, 24.03], [-0.04, 5.97, 24.06], [1.59, 5.4, 40.75], [-3.7, 6.83, 40.75], [-1.1, 5.89, 40.46], [-5.08, 9.19, 40.45], [-2.93, 10.71, 39.84], [-1.8, 3.35, 39.84], [-0.62, 0.95, 39.57], [-4.48, 4.44, 39.56], [0.11, 5.08, 38.51], [-3.92, 8.32, 38.51], [-2.59, 5.69, 38.46], [3.03, 4.71, 38.46], [-1.19, 7.99, 38.83], [1.33, 2.62, 38.82], [-3.39, 3.41, 37.54], [-7.72, 6.22, 37.54], [-5.05, 6.05, 37.52], [1.88, 6.9, 37.52], [1.37, 4.3, 36.53], [-2.76, 7.39, 36.53], [-1.35, 4.87, 36.31], [-4.2, 9.76, 36.31], [0.36, 2.02, 35.58], [-0.94, 9.11, 35.58], [-2.35, 2.57, 35.36], [-6.58, 5.51, 35.37], [-4.37, 7.0, 34.43], [1.2, 5.95, 34.43], [2.38, 3.46, 34.39], [-1.63, 6.71, 34.39], [-1.18, 1.72, 33.31], [-5.39, 4.7, 33.32], [0.23, 8.18, 33.31], [-6.8, 7.17, 33.32], [-2.47, 4.38, 33.31], [-4.11, 10.97, 33.32], [-0.54, 5.94, 32.24], [-4.95, 8.64, 32.24], [-2.21, 8.36, 32.2], [0.65, 3.46, 32.2], [-0.02, 0.88, 31.27], [-4.21, 3.89, 31.26], [1.49, 7.38, 31.05], [-5.64, 6.25, 31.05], [3.15, 4.52, 30.32], [-2.33, 5.56, 30.28], [0.46, 5.1, 30.12], [-3.76, 7.92, 30.08], [-1.53, 9.25, 29.16], [-0.18, 2.54, 29.19], [-7.44, 6.04, 29.1], [-2.98, 3.21, 29.14], [1.59, 4.4, 28.08], [-2.53, 6.95, 28.03], [-1.12, 4.7, 28.01], [-4.01, 9.71, 28.19], [0.41, 6.89, 27.97], [-5.3, 7.3, 27.92], [-1.91, 2.51, 26.96], [-6.28, 4.96, 27.18], [-3.67, 4.67, 26.75], [3.55, 6.0, 26.85], [-5.57, 9.31, 26.3], [-1.37, 6.3, 26.05], [0.28, 3.42, 25.94], [-2.96, 8.64, 26.01]], "relaxed_positions_A": [[-2.1, 7.28, 7.36], [-6.31, 4.63, 7.35], [-4.21, 5.95, 7.25], [-4.21, 10.44, 9.34], [-4.21, 7.42, 9.33], [-2.1, 8.93, 9.29], [-2.1, 7.44, 11.43], [-6.31, 4.47, 11.43], [-4.21, 5.95, 11.45], [-4.21, 10.42, 13.53], [-4.21, 7.44, 13.53], [-2.1, 8.93, 13.53], [-2.1, 7.44, 15.63], [-2.1, 10.42, 15.63], [-4.21, 5.95, 15.63], [-4.21, 10.42, 17.74], [-4.21, 7.44, 17.74], [-2.1, 8.93, 17.74], [-2.11, 7.43, 19.81], [-6.32, 4.48, 19.8], [-4.21, 5.95, 19.78], [-4.2, 10.4, 21.93], [-4.27, 7.47, 21.83], [-2.1, 8.94, 21.86], [-2.2, 7.32, 23.71], [-6.25, 4.5, 23.98], [-4.24, 5.95, 23.79], [-6.31, 7.28, 7.36], [2.11, 4.63, 7.35], [-8.42, 5.95, 7.25], [0.0, 4.49, 9.34], [-0.0, 1.46, 9.33], [-6.31, 8.93, 9.29], [-6.31, 7.44, 11.43], [2.11, 4.47, 11.43], [-8.42, 5.95, 11.45], [0.0, 4.47, 13.53], [0.0, 1.49, 13.53], [2.1, 2.98, 13.53], [-6.32, 7.44, 15.63], [2.1, 4.47, 15.63], [0.0, 0.0, 15.63], [0.0, 4.47, 17.74], [0.0, 1.49, 17.74], [2.1, 2.98, 17.74], [-6.34, 7.45, 19.83], [2.1, 4.47, 19.85], [-0.01, 0.01, 19.85], [-0.04, 4.45, 21.97], [0.01, 1.5, 21.98], [2.08, 3.01, 21.96], [-6.22, 7.46, 24.2], [2.17, 4.53, 23.98], [-8.37, 5.95, 24.04], [2.11, 7.28, 7.36], [-2.1, 4.63, 7.35], [0.0, 5.95, 7.25], [-4.21, 4.49, 9.34], [-0.0, 7.42, 9.33], [-2.1, 2.98, 9.29], [2.11, 7.44, 11.43], [-2.1, 4.47, 11.43], [0.0, 5.95, 11.45], [-4.21, 4.47, 13.53], [0.0, 7.44, 13.53], [-2.1, 2.98, 13.53], [-2.1, 1.49, 15.63], [-2.1, 4.47, 15.63], [0.0, 5.95, 15.63], [-4.21, 4.47, 17.74], [0.0, 7.44, 17.74], [-2.1, 2.98, 17.74], [2.11, 7.44, 19.86], [-2.11, 4.46, 19.85], [-0.0, 5.95, 19.86], [-4.21, 4.45, 21.84], [0.01, 7.47, 21.93], [-2.11, 2.94, 22.02], [-2.04, 1.51, 24.29], [-2.23, 4.48, 24.06], [-0.06, 5.97, 24.12], [1.6, 5.41, 40.79], [-3.69, 6.84, 40.79], [-1.1, 5.9, 40.5], [-5.08, 9.21, 40.5], [-2.92, 10.72, 39.88], [-1.8, 3.37, 39.88], [-0.62, 0.97, 39.61], [-4.47, 4.45, 39.61], [0.11, 5.1, 38.55], [-3.91, 8.33, 38.55], [-2.58, 5.7, 38.5], [3.03, 4.72, 38.5], [-1.18, 8.0, 38.87], [1.33, 2.64, 38.87], [-3.38, 3.42, 37.59], [-7.72, 6.23, 37.58], [-5.04, 6.06, 37.56], [1.88, 6.92, 37.56], [1.38, 4.32, 36.57], [-2.76, 7.4, 36.57], [-1.34, 4.88, 36.35], [-4.2, 9.78, 36.35], [0.36, 2.03, 35.62], [-0.93, 9.12, 35.62], [-2.34, 2.59, 35.4], [-6.57, 5.52, 35.41], [-4.36, 7.01, 34.47], [1.2, 5.96, 34.47], [2.39, 3.47, 34.43], [-1.62, 6.72, 34.43], [-1.18, 1.74, 33.36], [-5.39, 4.71, 33.36], [0.23, 8.2, 33.36], [-6.8, 7.18, 33.36], [-2.46, 4.4, 33.36], [-4.11, 10.99, 33.36], [-0.54, 5.95, 32.28], [-4.94, 8.66, 32.28], [-2.2, 8.37, 32.25], [0.66, 3.47, 32.24], [-0.01, 0.89, 31.31], [-4.2, 3.9, 31.31], [1.49, 7.4, 31.1], [-5.63, 6.26, 31.1], [3.18, 4.53, 30.37], [-2.3, 5.56, 30.35], [0.48, 5.11, 30.18], [-3.74, 7.91, 30.15], [-1.52, 9.27, 29.24], [-0.17, 2.55, 29.26], [-7.44, 6.02, 29.14], [-2.98, 3.24, 29.18], [1.58, 4.35, 28.15], [-2.52, 6.98, 28.13], [-1.12, 4.71, 28.08], [-4.0, 9.71, 28.24], [0.42, 6.88, 28.06], [-5.29, 7.29, 28.02], [-1.9, 2.48, 27.06], [-6.23, 4.96, 27.24], [-3.63, 4.69, 26.8], [3.51, 5.98, 26.92], [-5.58, 9.29, 26.36], [-1.39, 6.34, 26.12], [0.27, 3.41, 25.98], [-2.96, 8.62, 26.05]], "largest_force_eV_per_A": 0.023}, "run_times": ["structure search with the learned potential PET-MAD and D3 (147 atoms): 276 s on 16 vCPUs (AMD EPYC).", "r²SCAN+rVV10 potentials and edges of a bulk crystal in our DFT code (3 atoms): 9 s on 16 vCPUs (AMD EPYC).", "HSE06 band edges of a bulk crystal in our DFT code (3 atoms): 5 s on 16 vCPUs (AMD EPYC).", "r²SCAN+rVV10 relaxation of a slab in our DFT code, 7 runs (66 to 147 atoms): 36 to 288 s each on 16 vCPUs (AMD EPYC, Intel Xeon).", "r²SCAN+rVV10 single point of a slab in our DFT code, 3 runs (147 atoms): 390 to 428 s each on 60 vCPUs (AMD EPYC).", "r²SCAN+rVV10 single point of a slab in our DFT code, 4 runs (66 to 81 atoms): 98 to 181 s each on 16 vCPUs (AMD EPYC)."]}